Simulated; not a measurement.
{"material": "I-42d ZnSnP₂(101) on Pnnm RuAs₂(001)", "family": "junctions of semiconductors and insulators", "design": {"substrate": "RuAs2", "film": "ZnSnP2", "fit": 1}, "method": "One abrupt interface between two stoichiometric slabs in vacuum, at 0 K, with the film strained to the substrate. Indices are on the axes of each space group's standard setting. Each crystal was relaxed beforehand in r²SCAN+rVV10 in VASP. The learned potential PET-MAD ranked its faces and endings, and with D3 chose the arrangement, and but for magnetic metals and some other magnets set the film's thinning and inner displacements and each slab's far face, which DFT holds as they are. r²SCAN+rVV10 in our DFT code (PAW, 480 eV, dipole correction) relaxed up to 6 Å on each side of the interface, and the same atoms of each slab alone, for up to three pairs of endings. The values are those of the pair with the highest work of separation less the cost of its two cuts, which is the potential's less what the bare slabs gain in DFT. Band edges are those of the unstrained bulk crystals in HSE06, plus any spin–orbit shift from r²SCAN in VASP, lined up by the atoms' potentials in each slab's middle, and followed to the interface along any field there.", "check_against_measurements": {"summary": "The valence offsets were compared with published measurements on 103 pairs, whatever face was measured, and the conduction offsets on 40, many of them derived from measured gaps. They were 0.91 and 0.93 eV off (root mean square). Half of the valence offsets were within 0.38 eV, but 19 missed by over 1 eV, and the worst by 3.9 eV. Sorted afterwards, those with a face that is said to be made neutral by a partly filled plane, or with a warning of a field, did no better than predicting no change, and those with a gap of over 6 eV were about 1.2 eV off. The work and the dipole are unchecked. About a fifth of the library was added after this comparison: most of its magnets, ordered alloys and semimetals, every crystal of over 24 atoms, and those with Pr, Nd or a noble gas.", "properties": {"valence offset": {"bar": "missed, with a mean error in a change of 0.92 eV, against a bar of 0.35 and 1.76 for predicting no change", "least_change_taken_as_resolved": "0.95 eV"}, "conduction offset": {"bar": "missed, with a mean error in a change of 0.70 eV, against a bar of 0.35 and 1.42 for predicting no change", "least_change_taken_as_resolved": "0.95 eV"}}}, "known_limit": "Our DFT code often warns that a k-mesh, which is shifted off Γ, lacks the crystal's symmetry. For 107 bulk crystals with that warning, the HSE06 gaps were within 0.1 eV of VASP's. Its effect on the slabs is untested.", "warnings": ["Nothing tests how far the two crystals would react in time, or whether this interface could be grown. Other faces, endings or oxygen contents can give very different values."], "caution": "Some of these results are doubtful; see the notes after them.", "substrate": {"formula": "RuAs2", "space_group": "Pnnm", "lattice_lengths_A": [5.427, 6.193, 2.992], "face": "(001)", "cells_in_the_ending": 1, "outer_planes_before_relaxing": "RuAs₂, RuAs₂ at 1.5 Å, RuAs₂ at 3.0 Å", "on_the_relaxed_bare_face": "each element's outermost atom lies at a depth of 0.0 Å for As and 0.1 Å for Ru", "hse06_gap_eV": 1.0, "r2scan_rvv10_gap_without_spin_orbit_coupling_eV": 0.62, "spin_orbit_coupling_included": true, "bare_ionisation_energy_eV": 5.23, "bare_electron_affinity_eV": 4.23}, "film": {"formula": "ZnSnP2", "space_group": "I-42d", "lattice_lengths_A": [5.631, 5.631, 11.285], "face": "(101)", "cells_in_the_ending": 2, "outer_planes_before_relaxing": "P, Zn₂ at 0.6 Å, P₂ at 1.1 Å, Sn₂ at 1.9 Å", "on_the_relaxed_bare_face": "each element's outermost atom lies at a depth of 0.0 Å for P, 0.8 Å for Zn and 1.4 Å for Sn", "note": "The lattice lengths are the unstrained crystal's, and the bare levels the strained film's.", "hse06_gap_eV": 1.72, "r2scan_rvv10_gap_without_spin_orbit_coupling_eV": 1.29, "spin_orbit_coupling_included": true, "bare_ionisation_energy_eV": 5.11, "bare_electron_affinity_eV": 3.4}, "fit": "2 cells of ZnSnP₂(101) on 2 of RuAs₂(001), with [010] along [100], in 67.2 Å² and 170 atoms; the film is strained by −1.8% and −3.6% in the plane and +2.3% along its normal", "values": {"valence_offset_eV": -0.13, "conduction_offset_eV": 0.59, "work_of_separation_J_per_m2": 1.55, "shortest_distance_across_A": 2.35, "interface_dipole_eV": -0.25, "alignment": "between types I and II, as the two valence edges are nearly level"}, "standard_errors": {}, "definitions": {"valence_offset_eV": "The film's valence edge less the substrate's.", "conduction_offset_eV": "The film's conduction edge less the substrate's.", "work_of_separation_J_per_m2": "The energy to part the interface into two relaxed slabs, with the film still strained.", "shortest_distance_across_A": "The shortest distance between an atom of the substrate and one of the film.", "interface_dipole_eV": "How far joining raises the film's levels against the substrate's, from where a common vacuum level puts them."}, "search": ["the learned potential PET-MAD, with D3's dispersion, relaxed 32 placings of 2 pairs of endings, and has a work of separation of 1.62 J/m² for this one", "RuAs₂ ends, before relaxing and in one cell of its face, in RuAs₂, RuAs₂ at 1.5 Å, RuAs₂ at 3.0 Å", "ZnSnP₂(101) is made neutral by a partly filled outer plane, and ends, before relaxing and in 2 cells of its face, in P, Zn₂ at 0.6 Å, P₂ at 1.1 Å, Sn₂ at 1.9 Å"], "other_endings": ["in the same DFT with ZnSnP₂ ending in Zn, P at 0.6 Å, Zn at 1.3 Å, P₂ at 1.8 Å, which ranks 0.08 J/m² behind: valence offset −0.08 eV, conduction offset +0.64 eV, dipole +0.12 eV and work of separation 1.47 J/m², with a bare ionisation energy of 5.42 eV for ZnSnP₂ and P–Ru nearest across (its joined cell's furthest atom, of Zn, moved 1.15 Å; less sure, for states deep in a bare slab's gap)"], "bonding": "shortest distance across 2.35 Å (P–Ru, the film's atom first); contacts within 1.17 times their covalent radii and 0.7 Å of both atoms' shortest: P–Ru 4.5 per nm² at 2.35–2.49 Å, P–As 3.0 per nm² at 2.35–2.50 Å, Zn–As 1.5 per nm² at 2.40 Å, Zn–Ru 3.0 per nm² at 2.57–2.71 Å, Sn–As 1.5 per nm² at 2.67 Å", "structure": {"cell_A": [[5.427, 0.0, 0.0], [0.0, 12.386, 0.0], [0.0, 0.0, 60.48]], "symbols": "Ru As As Ru As As Ru As As Ru As As Ru As As Ru As As Ru As As Ru As As Ru As As Ru As As Ru As As Ru As As Ru As As Ru As As Ru As As Ru As As Ru As As Ru As As Ru As As Ru As As Ru As As Ru As As Ru As As Ru As As Ru As As Ru As As Ru As As Ru As As Ru As As Ru As As P Zn Zn P P Sn Sn P P Sn Sn P P Zn Zn P P Zn Zn P P Sn Sn P P Sn Sn P P Zn Zn P P Zn Zn P P Sn Sn P P Sn Sn P P Zn Zn P P Zn Zn P P Sn Sn P P Sn Sn P P Zn Zn P P Zn Zn P P Sn Sn P P Sn Sn P P Zn Zn P", "substrate_atoms": 90, "positions_from_the_learned_potential_A": [[5.43, 12.38, 6.67], [4.55, 3.95, 6.56], [0.89, 2.24, 6.56], [2.72, 3.1, 8.02], [1.79, 5.37, 7.97], [3.64, 0.83, 7.98], [0.0, 0.0, 9.52], [4.51, 3.93, 9.5], [0.92, 2.26, 9.5], [2.71, 3.1, 10.99], [1.79, 5.37, 10.99], [3.65, 0.83, 10.99], [0.0, 0.0, 12.49], [4.5, 3.92, 12.49], [0.93, 2.27, 12.49], [2.71, 3.1, 13.98], [1.79, 5.37, 13.98], [3.64, 0.83, 13.98], [0.0, 0.0, 15.48], [4.5, 3.92, 15.48], [0.93, 2.27, 15.48], [2.71, 3.1, 16.97], [1.79, 5.37, 16.97], [3.64, 0.83, 16.97], [0.0, 0.0, 18.47], [4.5, 3.92, 18.47], [0.93, 2.27, 18.47], [2.71, 3.1, 19.96], [1.79, 5.37, 19.96], [3.64, 0.83, 19.96], [0.0, 0.0, 21.46], [4.5, 3.92, 21.46], [0.93, 2.27, 21.46], [2.71, 3.1, 22.95], [1.78, 5.38, 22.98], [3.64, 0.83, 22.95], [0.0, 12.38, 24.42], [4.5, 3.94, 24.42], [0.91, 2.27, 24.4], [2.75, 3.09, 25.96], [1.75, 5.42, 26.08], [3.66, 0.78, 25.97], [0.02, 12.38, 27.37], [4.59, 4.02, 27.33], [0.84, 2.2, 27.14], [5.43, 6.19, 6.67], [4.55, 10.14, 6.56], [0.89, 8.43, 6.56], [2.72, 9.29, 8.02], [1.79, 11.56, 7.97], [3.64, 7.02, 7.98], [0.0, 6.19, 9.52], [4.51, 10.12, 9.5], [0.92, 8.45, 9.5], [2.71, 9.29, 10.99], [1.79, 11.56, 10.99], [3.65, 7.02, 10.99], [0.0, 6.19, 12.49], [4.5, 10.12, 12.49], [0.93, 8.46, 12.49], [2.71, 9.29, 13.98], [1.79, 11.56, 13.98], [3.64, 7.02, 13.98], [0.0, 6.19, 15.48], [4.5, 10.12, 15.48], [0.93, 8.46, 15.48], [2.71, 9.29, 16.97], [1.79, 11.56, 16.97], [3.64, 7.02, 16.97], [0.0, 6.19, 18.47], [4.5, 10.12, 18.47], [0.93, 8.46, 18.47], [2.71, 9.29, 19.96], [1.79, 11.56, 19.96], [3.64, 7.02, 19.96], [0.0, 6.19, 21.46], [4.5, 10.12, 21.46], [0.93, 8.46, 21.46], [2.71, 9.29, 22.95], [1.79, 11.56, 22.95], [3.64, 7.02, 22.97], [5.42, 6.2, 24.47], [4.5, 10.12, 24.43], [0.93, 8.46, 24.46], [2.7, 9.29, 25.89], [1.77, 11.54, 25.98], [3.63, 7.05, 25.99], [5.33, 6.25, 27.46], [4.49, 10.13, 27.37], [0.91, 8.49, 27.51], [5.24, 9.97, 53.92], [4.8, 7.67, 53.11], [2.79, 1.38, 52.95], [0.53, 5.57, 53.16], [3.68, 11.39, 53.02], [4.46, 3.53, 52.47], [1.72, 9.91, 52.21], [3.15, 7.96, 51.53], [0.83, 1.8, 51.63], [1.75, 5.97, 50.99], [4.74, 12.31, 50.85], [3.35, 4.18, 50.24], [0.55, 10.35, 50.06], [1.94, 2.44, 49.63], [4.53, 8.53, 49.68], [0.4, 6.7, 48.99], [3.15, 0.53, 49.0], [4.61, 4.83, 48.34], [1.9, 11.03, 48.34], [0.57, 3.04, 47.81], [3.29, 9.23, 47.81], [4.62, 1.12, 47.06], [1.9, 7.31, 47.06], [3.42, 5.46, 46.41], [0.71, 11.65, 46.41], [1.9, 3.61, 45.76], [4.62, 9.8, 45.76], [3.29, 1.69, 45.02], [0.58, 7.89, 45.02], [1.9, 12.28, 44.48], [4.61, 6.09, 44.48], [0.43, 4.23, 43.83], [3.15, 10.42, 43.83], [4.61, 2.36, 43.19], [1.9, 8.56, 43.19], [0.57, 0.57, 42.65], [3.29, 6.76, 42.65], [4.62, 11.04, 41.91], [1.9, 4.84, 41.91], [3.42, 2.99, 41.26], [0.71, 9.19, 41.26], [1.9, 1.14, 40.61], [4.62, 7.33, 40.61], [3.29, 11.61, 39.86], [0.58, 5.42, 39.86], [1.9, 9.81, 39.32], [4.61, 3.62, 39.32], [0.43, 1.76, 38.68], [3.15, 7.95, 38.68], [4.61, 12.28, 38.03], [1.9, 6.09, 38.03], [0.57, 10.48, 37.5], [3.29, 4.29, 37.5], [4.62, 8.57, 36.75], [1.9, 2.38, 36.75], [3.42, 0.52, 36.1], [0.71, 6.72, 36.1], [1.9, 11.06, 35.45], [4.62, 4.86, 35.45], [3.29, 9.14, 34.71], [0.58, 2.95, 34.71], [1.89, 7.35, 34.14], [4.61, 1.16, 34.2], [0.36, 11.64, 33.58], [3.14, 5.49, 33.52], [4.71, 9.69, 32.9], [1.89, 3.63, 32.89], [0.72, 7.99, 32.17], [3.24, 1.79, 32.4], [4.61, 6.13, 31.58], [1.84, 12.24, 31.69], [3.32, 10.33, 31.08], [0.66, 4.25, 31.0], [2.02, 8.49, 29.96], [4.51, 2.4, 30.34], [3.68, 6.63, 29.29], [0.68, 0.61, 29.58], [1.78, 5.21, 29.13], [4.52, 11.31, 29.49], [2.76, 3.13, 28.5]], "relaxed_positions_A": [[5.43, 12.38, 6.67], [4.55, 3.95, 6.56], [0.89, 2.24, 6.56], [2.72, 3.1, 8.02], [1.79, 5.37, 7.97], [3.64, 0.83, 7.98], [0.0, 0.0, 9.52], [4.51, 3.93, 9.5], [0.92, 2.26, 9.5], [2.71, 3.1, 10.99], [1.79, 5.37, 10.99], [3.65, 0.83, 10.99], [0.0, 0.0, 12.49], [4.5, 3.92, 12.49], [0.93, 2.27, 12.49], [2.71, 3.1, 13.98], [1.79, 5.37, 13.98], [3.64, 0.83, 13.98], [0.0, 0.0, 15.48], [4.5, 3.92, 15.48], [0.93, 2.27, 15.48], [2.71, 3.1, 16.97], [1.79, 5.37, 16.97], [3.64, 0.83, 16.97], [0.0, 0.0, 18.47], [4.5, 3.92, 18.47], [0.93, 2.27, 18.47], [2.71, 3.1, 19.96], [1.79, 5.37, 19.96], [3.64, 0.83, 19.96], [0.0, 0.0, 21.46], [4.5, 3.92, 21.46], [0.93, 2.27, 21.46], [2.72, 3.1, 22.96], [1.78, 5.38, 22.98], [3.64, 0.82, 22.96], [0.0, 12.39, 24.43], [4.5, 3.94, 24.43], [0.93, 2.27, 24.42], [2.76, 3.08, 26.01], [1.75, 5.43, 26.09], [3.64, 0.78, 25.99], [0.03, 12.35, 27.36], [4.6, 4.07, 27.34], [0.81, 2.23, 27.19], [5.43, 6.19, 6.67], [4.55, 10.14, 6.56], [0.89, 8.43, 6.56], [2.72, 9.29, 8.02], [1.79, 11.56, 7.97], [3.64, 7.02, 7.98], [0.0, 6.19, 9.52], [4.51, 10.12, 9.5], [0.92, 8.45, 9.5], [2.71, 9.29, 10.99], [1.79, 11.56, 10.99], [3.65, 7.02, 10.99], [0.0, 6.19, 12.49], [4.5, 10.12, 12.49], [0.93, 8.46, 12.49], [2.71, 9.29, 13.98], [1.79, 11.56, 13.98], [3.64, 7.02, 13.98], [0.0, 6.19, 15.48], [4.5, 10.12, 15.48], [0.93, 8.46, 15.48], [2.71, 9.29, 16.97], [1.79, 11.56, 16.97], [3.64, 7.02, 16.97], [0.0, 6.19, 18.47], [4.5, 10.12, 18.47], [0.93, 8.46, 18.47], [2.71, 9.29, 19.96], [1.79, 11.56, 19.96], [3.64, 7.02, 19.96], [0.0, 6.19, 21.46], [4.5, 10.12, 21.46], [0.93, 8.46, 21.46], [2.71, 9.29, 22.94], [1.79, 11.56, 22.96], [3.64, 7.02, 22.97], [5.42, 6.2, 24.46], [4.5, 10.12, 24.42], [0.92, 8.46, 24.44], [2.7, 9.29, 25.87], [1.78, 11.53, 25.98], [3.62, 7.05, 25.99], [5.33, 6.29, 27.47], [4.48, 10.11, 27.35], [0.93, 8.52, 27.53], [5.25, 9.95, 53.93], [4.82, 7.65, 53.13], [2.81, 1.36, 52.96], [0.55, 5.55, 53.17], [3.7, 11.37, 53.03], [4.48, 3.5, 52.48], [1.74, 9.89, 52.22], [3.17, 7.94, 51.55], [0.85, 1.78, 51.64], [1.77, 5.95, 51.0], [4.76, 12.29, 50.86], [3.37, 4.16, 50.25], [0.57, 10.33, 50.08], [1.96, 2.42, 49.64], [4.55, 8.51, 49.69], [0.42, 6.68, 49.0], [3.17, 0.51, 49.01], [4.63, 4.81, 48.36], [1.92, 11.0, 48.36], [0.59, 3.01, 47.82], [3.31, 9.21, 47.82], [4.64, 1.1, 47.07], [1.92, 7.29, 47.07], [3.44, 5.44, 46.42], [0.73, 11.63, 46.42], [1.92, 3.59, 45.78], [4.63, 9.78, 45.78], [3.31, 1.67, 45.03], [0.6, 7.87, 45.03], [1.92, 12.26, 44.49], [4.63, 6.07, 44.49], [0.45, 4.21, 43.85], [3.17, 10.4, 43.85], [4.63, 2.34, 43.2], [1.92, 8.54, 43.2], [0.59, 0.55, 42.66], [3.31, 6.74, 42.66], [4.64, 11.02, 41.92], [1.92, 4.82, 41.92], [3.44, 2.97, 41.27], [0.73, 9.16, 41.27], [1.92, 1.12, 40.62], [4.63, 7.31, 40.62], [3.31, 11.59, 39.87], [0.6, 5.4, 39.87], [1.92, 9.79, 39.34], [4.63, 3.6, 39.34], [0.45, 1.74, 38.69], [3.17, 7.93, 38.69], [4.63, 12.26, 38.05], [1.92, 6.07, 38.05], [0.59, 10.46, 37.51], [3.31, 4.27, 37.51], [4.64, 8.55, 36.76], [1.92, 2.35, 36.76], [3.44, 0.5, 36.11], [0.73, 6.69, 36.11], [1.92, 11.03, 35.47], [4.63, 4.84, 35.47], [3.31, 9.12, 34.72], [0.6, 2.93, 34.72], [1.9, 7.34, 34.15], [4.62, 1.15, 34.2], [0.4, 11.63, 33.59], [3.15, 5.47, 33.54], [4.74, 9.68, 32.93], [1.9, 3.6, 32.89], [0.74, 7.97, 32.18], [3.28, 1.79, 32.37], [4.6, 6.12, 31.59], [1.87, 12.23, 31.68], [3.35, 10.3, 31.13], [0.66, 4.24, 31.0], [2.02, 8.5, 29.97], [4.51, 2.4, 30.28], [3.68, 6.64, 29.3], [0.62, 0.52, 29.56], [1.75, 5.24, 29.14], [4.43, 11.27, 29.45], [2.74, 3.18, 28.46]], "largest_force_eV_per_A": 0.032}, "notes_on_the_results": {"warnings": ["Alone, the slab of RuAs₂ has states deep in its gap, as a face that isn't fully reconstructed does. Its bare levels, the dipole and the work may therefore be far from a real surface's, and so may the line-up where the crystals hardly bond.", "ZnSnP₂'s bare levels, and so the dipole, are those of its partly filled plane, and may be far from a real surface's. So may the line-up, where the crystals hardly bond.", "The joined cell has next to no gap in r²SCAN, so the offsets depend on how the states there are filled."]}, "run_times": ["structure search with the learned potential PET-MAD and D3 (170 atoms): 356 s on 16 vCPUs (AMD EPYC).", "r²SCAN+rVV10 potentials and edges of a bulk crystal in our DFT code, 2 runs (6 to 8 atoms): 7 to 9 s each on 16 vCPUs (AMD EPYC).", "HSE06 band edges of a bulk crystal in our DFT code, 2 runs (6 to 8 atoms): 8 to 9 s each on 16 vCPUs (AMD EPYC).", "r²SCAN+rVV10 relaxation of a slab in our DFT code, 5 runs (80 to 170 atoms): 128 to 1,084 s each on 16 vCPUs (AMD EPYC, Intel Xeon).", "r²SCAN+rVV10 single point of a slab in our DFT code, 5 runs (80 to 170 atoms): 60 to 593 s each on 16 vCPUs (AMD EPYC, Intel Xeon)."]}